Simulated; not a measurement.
{"formula": "Zr2Ni5Ir", "space_group": "Pbam", "property": "Bader charges", "method": {"name": "r²SCAN, with Bader's analysis of the density", "program": "our DFT code", "known_error": "In our tests on over 100 crystals, our DFT code's and VASP's mean charges of an element differed by 0.01 e in the median, and by about 0.3 e at most, in perchlorates, where our DFT code's match a calculation with all the electrons."}, "notes": ["A Bader charge is not an oxidation state: in a salt it's usually smaller, and in an alloy it also counts how the atoms share the space.", "Our own script averages the atoms' charges, and gives any maximum of the density on a bond between two like atoms of a non-metal or metalloid to those atoms.", "Electrons between the atoms, as in an electride, count as an atom's unless the density has a maximum there.", "The values leave out spin–orbit coupling."], "structure": {"cell": {"a": 5.326, "b": 10.64, "c": 3.764}, "sites": [["Zr", "4g", 0.2541, 0.3733, 0], ["Ni", "2b", 0, 0, 0.5], ["Ni", "4g", 0.2481, 0.1267, 0], ["Ni", "4h", 0, 0.7511, 0.5], ["Ir", "2d", 0, 0.5, 0.5]], "relaxed_in": "r²SCAN", "starting_structure": "a guess, made by putting other elements into a known structure and scaling its cell"}, "values": {"mean_charges_e": {"Zr": 1.63, "Ni": -0.42, "Ir": -1.15}, "mean_basin_volumes_Å3": {"Zr": 11.8, "Ni": 12.8, "Ir": 18.8}}, "ground_state": {"method": "r²SCAN", "program": "our DFT code", "energy_above_hull_meV_per_atom": 13, "magnetic_order": "none"}, "run_times": {"this_property": ["Our DFT code, r²SCAN single point with Bader charges (16 atoms, 420 k-points): 33 s on 16 vCPUs (Intel Xeon)."]}}